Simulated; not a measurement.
{"property": "how strain changes a point defect's energies", "host": "monoclinic HfO2", "formula": "HfO2", "defect": "N on a site of O paired with N on a site of O", "symbol": "N_O–N_O", "method": "Plane-wave PAW DFT, in a supercell of 144 sites with one k-point away from Γ, Gaussian smearing of 0.01 eV and no symmetry, at 0 K and without vibrations, dispersion or spin–orbit coupling. Each charge starts from its own lowest site, structure and spin, which a search of many sites, rebonded shapes and random moves had found in r²SCAN and HSE06, without strain and with an older build. HSE06 relaxed the atoms to 0.005 eV/Å without strain, and to 0.01 at each strain of the series. DD-r²SCAN and r²SCAN each moved the atoms again, without strain. Each method has its own lattice and elastic constants, and its cutoff's middle is 510 eV in HSE06, 570 eV in DD-r²SCAN and 570 eV in r²SCAN. DD-r²SCAN is a dielectric-dependent global hybrid on r²SCAN, whose 22.0% of exact exchange is the inverse of r²SCAN's optical permittivity. Each relaxed cell was searched for lower electronic states, with an open shell's net spin held. A strained one starts from the unstrained structure and magnetic order, so another form may come lower under strain. Dipoles come from the stress less the perfect supercell's, averaged over the defect's own symmetry. Charged formation energies have Kumagai and Oba's correction, with r²SCAN's static permittivity and its slope in the strain. Their dipoles take the band edge's own slope, in place of the program's estimated offset.", "known_error": "Against measurements, and as a share of their mean size, HSE06 missed the volumes of 12 dopants in Si, Ge, GaAs and diamond by 20% on average, the pressure shifts of 16 levels in Si, Ge, GaAs and InP by 19%, and the traceless dipoles of 6 defects in Si and diamond by 26%, with every clear sign right. Most of those levels' shifts are largely the band's own. No other host was checked, and so no oxide or nitride.", "definitions": "Strain and stress are positive in tension. The conventional cell's a lies along x and its b in the plane of x and y, and tensors are listed as xx, yy, zz, yz, xz and xy. The elastic dipole is minus the formation energy's slope in the strain, with the atoms' chemical potentials fixed. The relaxation volume is that energy's slope in the pressure, where 1 Å³ is 6.24 meV/GPa. It's the crystal's change of volume at a fixed number of sites. An atom's listed neighbours are only its nearest, and may leave out bonds that are over about a tenth longer. A charged defect's values depend on where its electrons go, and have the Fermi level tied to the valence band's top unless they name the conduction band. Where a strain splits either edge, dipoles and slopes take its mean, while the series takes the highest valence state and the lowest conduction one. Under biaxial strain the crystal is a film on the named plane with a free face, and under uniaxial stress a bar along the named direction with free sides, both by linear elasticity. The values hold only for the printed form and its copies under the host's symmetry. Any form on an unlike site or along an unlike bond wasn't strained, though it can lie close in energy and have slopes of the other sign.", "notes": ["At the charge +2: Another spin lay close in the search, so the spin is uncertain.", "By the search it can also take the charge -2, +1 and +6, at which it wasn't strained.", "All the methods share a supercell and k-point that needn't have the host's symmetry. Where an unpaired electron has nearly equal orbitals to choose from, that can pick one or turn the dipole.", "In HSE06 the correction for the charge's images gives +3 Å³ of the relaxation volume of the charge +4, which is less sure for that."], "host_crystal": {"space_group": "P2_1/c", "a_b_c_Å": {"HSE06": [5.127, 5.174, 5.302], "DD-r²SCAN": [5.102, 5.164, 5.274], "r²SCAN": [5.113, 5.182, 5.295]}, "β_in_HSE06_degrees": 99.6, "volume_per_atom_Å3": {"HSE06": 11.56, "DD-r²SCAN": 11.42, "r²SCAN": 11.53}, "bulk_modulus_GPa": {"HSE06": 209, "DD-r²SCAN": 202, "r²SCAN": 195}, "elastic_constants_in_HSE06_GPa": {"C11": 358, "C12": 180, "C13": 107, "C15": 45, "C22": 421, "C23": 174, "C25": -9, "C33": 305, "C35": 2, "C44": 97, "C46": -11, "C55": 101, "C66": 141}, "band_gap_eV": {"HSE06": 5.72, "DD-r²SCAN": 6.59, "r²SCAN": 4.59}, "gap_under_pressure_meV_per_GPa": {"HSE06": 0.4, "DD-r²SCAN": 7.8, "r²SCAN": 5.4}, "dipole_to_add_per_unit_charge_for_the_conduction_band_in_HSE06_eV": [0.9, 1.7, -2.1, 0.0, -2.7, 0.0]}, "states": [{"charge": 4, "net_spin_μB": 0, "structure_in_HSE06": {"point_group_within_0.1_Å": "1", "in_words": "One N lies between the sites, with 1 N at 1.10 Å. A second has the same distances. A site of O, which in the perfect crystal has 3 neighbours at a mean 2.08 Å, is empty, with 2 Hf at 2.30 Å and 1 Hf at 2.46 Å from its middle. A site of O, which in the perfect crystal has 3 neighbours at a mean 2.08 Å, is empty, with 3 Hf at 2.26 to 2.45 Å from its middle. The host's other largest moves are Hf by 0.53 Å and O by 0.34 Å.", "nearest_atoms_Å": ["N 0.18 -0.61 -0.12", "N 0.18 0.46 -0.39", "O 2.10 -1.62 1.54", "Hf 1.40 -2.87 -0.11", "Hf 1.50 2.59 0.04", "Hf -1.20 2.14 -2.31", "Hf 0.89 -0.46 2.76", "Hf -2.11 -0.17 0.61"]}, "Bader_charges_and_volumes_in_HSE06": "N -0.08 e and 9.7 Å³; N -0.13 e and 10.0 Å³; the perfect host's Hf +2.77 e and 9.8 Å³; the perfect host's O -1.39 e and 12.5 Å³", "elastic_dipole_eV": {"HSE06": [5.0, 19.1, 16.7, -1.9, 1.8, 1.3], "DD-r²SCAN": [2.6, 19.5, 12.3, -2.0, 2.6, 1.3], "r²SCAN": [3.2, 18.0, 12.4, -1.8, 2.3, 1.4]}, "relaxation_volume_Å3": {"HSE06": 9.2, "DD-r²SCAN": 6.3, "r²SCAN": 6.9}, "relaxation_volume_with_the_Fermi_level_at_the_conduction_band_Å3": {"HSE06": 9.4, "DD-r²SCAN": 11.3, "r²SCAN": 10.4}, "slopes_of_the_formation_energy": {"meV_per_%_of_biaxial_strain": {"(0 0 1)": {"HSE06": -82, "DD-r²SCAN": -96, "r²SCAN": -86}}, "meV_per_%_of_strain_under_uniaxial_stress": {"[1 0 0]": {"HSE06": 53, "DD-r²SCAN": 75, "r²SCAN": 62}}}}, {"charge": 3, "net_spin_μB": 1, "structure_in_HSE06": {"point_group_within_0.04_Å": "1", "in_words": "One N has 1 N at 1.17 Å and 1 Hf at 2.28 Å, and lies 0.95 Å from a site of O, which in the perfect crystal has 3 neighbours at a mean 2.08 Å. One N lies between the sites, with 1 N at 1.17 Å and 1 Hf at 2.33 Å. A site of O, which in the perfect crystal has 3 neighbours at a mean 2.08 Å, is empty, with 3 Hf at 2.19 to 2.34 Å from its middle. The host's other largest moves are Hf by 0.38 Å. The largest moments, in μB, are 0.36 on N, 0.34 on N and 0.11 on Hf.", "nearest_atoms_Å": ["N 0.13 -0.16 -0.18", "N -0.08 0.96 -0.42", "Hf 1.25 -2.38 -0.27", "Hf -2.10 0.25 0.36", "Hf 0.77 -0.04 2.58"]}, "Bader_charges_and_volumes_in_HSE06": "N -0.39 e and 10.5 Å³; N -0.40 e and 10.8 Å³", "elastic_dipole_eV": {"HSE06": [2.9, 8.4, 10.1, -0.4, 2.9, 1.4], "DD-r²SCAN": [1.5, 8.5, 7.0, -0.4, 3.4, 1.5], "r²SCAN": [2.1, 7.8, 7.3, -0.4, 3.0, 1.5]}, "relaxation_volume_Å3": {"HSE06": 5.0, "DD-r²SCAN": 3.1, "r²SCAN": 3.7}, "relaxation_volume_with_the_Fermi_level_at_the_conduction_band_Å3": {"HSE06": 5.2, "DD-r²SCAN": 6.8, "r²SCAN": 6.3}, "slopes_of_the_formation_energy": {"meV_per_%_of_biaxial_strain": {"(0 0 1)": {"HSE06": -11, "DD-r²SCAN": -23, "r²SCAN": -20}}, "meV_per_%_of_strain_under_uniaxial_stress": {"[1 0 0]": {"HSE06": 30, "DD-r²SCAN": 42, "r²SCAN": 31}}}}, {"charge": 2, "net_spin_μB": 2, "structure_in_HSE06": {"point_group_within_0.04_Å": "1", "in_words": "One N lies between the sites, with 1 N at 1.26 Å and 2 Hf at 2.22 to 2.26 Å. One N has 1 N at 1.26 Å and 3 Hf at 2.27 to 2.35 Å, and lies 0.74 Å from a site of O, which in the perfect crystal has 3 neighbours at a mean 2.08 Å. A site of O, which in the perfect crystal has 3 neighbours at a mean 2.08 Å, is empty, with 3 Hf at 2.21 to 2.28 Å from its middle. The largest moments, in μB, are 0.76 on N, 0.66 on N and 0.14 on Hf.", "nearest_atoms_Å": ["N 0.03 0.16 -0.08", "N -0.08 -0.22 1.12", "Hf 1.90 1.26 -0.69", "Hf -1.29 -1.60 -0.35", "Hf -1.65 0.86 2.34", "Hf -0.75 0.85 -3.03", "Hf 1.42 -1.85 1.84"]}, "Bader_charges_and_volumes_in_HSE06": "N -0.65 e and 11.7 Å³; N -0.72 e and 10.9 Å³", "elastic_dipole_eV": {"HSE06": [4.4, 7.8, 7.2, 2.0, 3.8, 1.6], "DD-r²SCAN": [4.4, 8.3, 6.3, 2.3, 3.9, 1.7], "r²SCAN": [4.5, 8.0, 6.2, 2.2, 3.6, 1.6]}, "relaxation_volume_Å3": {"HSE06": 4.2, "DD-r²SCAN": 3.7, "r²SCAN": 3.9}, "relaxation_volume_with_the_Fermi_level_at_the_conduction_band_Å3": {"HSE06": 4.3, "DD-r²SCAN": 6.2, "r²SCAN": 5.7}, "slopes_of_the_formation_energy": {"meV_per_%_of_biaxial_strain": {"(0 0 1)": {"HSE06": -43, "DD-r²SCAN": -56, "r²SCAN": -54}}, "meV_per_%_of_strain_under_uniaxial_stress": {"[1 0 0]": {"HSE06": 13, "DD-r²SCAN": 13, "r²SCAN": 11}}}}], "levels": [{"transition": "(+4/+3)", "above_the_valence_band_eV": {"HSE06": 1.35, "DD-r²SCAN": 1.65, "r²SCAN": 0.65}, "growth_of_its_distance_from_the_valence_band_meV_per_GPa": {"HSE06": -26, "DD-r²SCAN": -20, "r²SCAN": -20}, "growth_of_its_distance_from_the_conduction_band_meV_per_GPa": {"HSE06": 27, "DD-r²SCAN": 28, "r²SCAN": 26}}, {"transition": "(+3/+2)", "notes": ["These charges' lowest forms are different centres, on unlike sites, along unlike axes or with their parts exchanged. So this level and its shifts hold only if the defect can move from one to the other."], "above_the_valence_band_eV": {"HSE06": 2.09, "DD-r²SCAN": 2.42, "r²SCAN": 1.34}, "growth_of_its_distance_from_the_valence_band_meV_per_GPa": {"HSE06": -5, "DD-r²SCAN": 4, "r²SCAN": 2}, "growth_of_its_distance_from_the_conduction_band_meV_per_GPa": {"HSE06": 5, "DD-r²SCAN": 4, "r²SCAN": 4}}], "agreement_of_the_methods": "Each of the defect's volumes and slopes has 3 methods. Of the 16 that aren't close to zero, they differ on the sign of 1 (the shift of (+3/+2) from the valence band), and their range is a median 26% of the largest size. They differ on the order of the charges' volumes.", "series_in_HSE06": {"hydrostatic_pressure": {"volume_change_%": [-1.5, 0.0, 1.5], "pressure_GPa": [3.05, 0.0, -3.16], "band_gap_eV": [5.732, 5.718, 5.723], "charge_+4": {"change_in_formation_energy_meV": [140, 0, -219], "the_same_at_the_conduction_band_meV": [195, 0, -200], "mean_distance_from_N_to_its_1_nearest_N_Å": [1.1, 1.099, 1.099]}, "charge_+3": {"change_in_formation_energy_meV": [72, 0, -126], "the_same_at_the_conduction_band_meV": [113, 0, -112], "mean_distance_from_N_to_its_1_nearest_N_Å": [1.165, 1.165, 1.165]}, "charge_+2": {"change_in_formation_energy_meV": [75, 0, -92], "the_same_at_the_conduction_band_meV": [103, 0, -83], "mean_distance_from_N_to_its_1_nearest_N_Å": [1.258, 1.259, 1.259]}, "(+4/+3)_above_the_valence_band_eV": [1.283, 1.351, 1.443], "(+3/+2)_between_different_centres_above_the_valence_band_eV": [2.092, 2.089, 2.123]}, "biaxial_strain_on_(0 0 1)": {"strain_%": [-2.0, -1.0, 0.0, 1.0, 2.0], "stress_GPa": [-8.91, -4.41, 0.0, 4.24, 8.28], "volume_change_per_unit_strain": 1.08, "band_gap_eV": [5.882, 5.782, 5.718, 5.67, 5.63], "rise_of_the_valence_top_beyond_its_mean_slope_meV": [-37, -8, 0, -7, -28], "charge_+4": {"change_in_formation_energy_meV": [-1, 45, 0, -118, -301], "the_same_at_the_conduction_band_meV": [654, 300, 0, -311, -654], "mean_distance_from_N_to_its_1_nearest_N_Å": [1.1, 1.1, 1.099, 1.099, 1.098]}, "charge_+3": {"change_in_formation_energy_meV": [-89, -15, 0, -35, -120], "the_same_at_the_conduction_band_meV": [403, 177, 0, -180, -384], "mean_distance_from_N_to_its_1_nearest_N_Å": [1.163, 1.164, 1.165, 1.166, 1.167]}, "charge_+2": {"change_in_formation_energy_meV": [3, 25, 0, -60, -148], "the_same_at_the_conduction_band_meV": [330, 152, 0, -157, -325], "mean_distance_from_N_to_its_1_nearest_N_Å": [1.256, 1.257, 1.259, 1.26, 1.261]}, "(+4/+3)_above_the_valence_band_eV": [1.263, 1.291, 1.351, 1.433, 1.532], "(+3/+2)_between_different_centres_above_the_valence_band_eV": [2.18, 2.129, 2.089, 2.064, 2.06]}, "uniaxial_stress_along_[1 0 0]": {"strain_%": [-1.0, 0.0, 1.0], "stress_GPa": [-2.48, 0.0, 2.59], "volume_change_per_unit_strain": 0.49, "band_gap_eV": [5.737, 5.718, 5.7], "charge_+4": {"change_in_formation_energy_meV": [-63, 0, 36], "the_same_at_the_conduction_band_meV": [12, 0, -37], "mean_distance_from_N_to_its_1_nearest_N_Å": [1.099, 1.099, 1.099]}, "charge_+3": {"change_in_formation_energy_meV": [-35, 0, 19], "the_same_at_the_conduction_band_meV": [21, 0, -36], "mean_distance_from_N_to_its_1_nearest_N_Å": [1.165, 1.165, 1.166]}, "charge_+2": {"change_in_formation_energy_meV": [-12, 0, 9], "the_same_at_the_conduction_band_meV": [25, 0, -27], "mean_distance_from_N_to_its_1_nearest_N_Å": [1.258, 1.259, 1.26]}, "(+4/+3)_above_the_valence_band_eV": [1.379, 1.351, 1.334], "(+3/+2)_between_different_centres_above_the_valence_band_eV": [2.112, 2.089, 2.079]}}, "run_times": ["HSE06 relaxation and search for lower states of the perfect supercell, in the DFT code (144 atoms): 42 s on one H200.", "HSE06 relaxation and search for lower states, in the DFT code, 3 runs (144 atoms): 39 to 53 s each on one H100.", "HSE06 relaxations and searches for lower states under strain of the perfect supercell, in the DFT code, 2 runs (144 atoms): 76 to 92 s each on one H200.", "HSE06 relaxations and searches for lower states under strain of the perfect supercell, in the DFT code (144 atoms): 138 s on one H100.", "HSE06 relaxations and searches for lower states under strain, in the DFT code, 3 runs (144 atoms): 292 to 341 s each on one H100.", "DD-r²SCAN relaxation and search for lower states of the perfect supercell, in the DFT code (144 atoms): 56 s on one H200.", "DD-r²SCAN relaxation and search for lower states, in the DFT code, 3 runs (144 atoms): 62 to 81 s each on one H100.", "r²SCAN relaxation and search for lower states of the perfect supercell, in the DFT code (144 atoms): 178 s on 16 vCPUs (AMD EPYC).", "r²SCAN relaxation and search for lower states, in the DFT code, 3 runs (144 atoms): 354 to 545 s each on 16 vCPUs (AMD EPYC 9755, Intel Xeon)."]}